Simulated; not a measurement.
{"property": "segregation of a dopant, solute or vacancy to a planar fault", "host": "Rh", "host_structure": "fcc", "fault": "top of the slip by 1/6[1 1 -2] on (1 1 1)", "guest": "Ta on a site of Rh", "series": ["Guests on sites of Rh at the top of the slip by 1/6[1 1 -2] on (1 1 1) in fcc Rh"], "definition": "A segregation energy is that of the cell with the guest at a site, less that with it at the reference, 9.9 Å from the fault's middle. A negative one means that the fault binds the guest. The crystal has slipped by 0.56 of the vector, where its energy is highest, so a negative one lowers the barrier to slip.", "method": "r²SCAN, with plane waves and PAW, in a fixed periodic cell of 120 sites, in which the faults lie 22 Å apart and the guest 9.3 Å from its images. The learned potential PET-MAD, which knows no charge, relaxed 15 starts, with the guest or its neighbours pushed off each site. r²SCAN relaxed every atom, from each ideal site, keeping each start's symmetry, with each atomic plane's centre held sideways. The plane waves faded out smoothly about a cutoff of 450 eV, with Gaussian smearing of 0.2 eV, and energies are taken to zero width. It was relaxed on 4×4×1 k-points, and its energy is on 7×7×2. The DFT code's search for lower electronic states ran on each final structure, on the coarser mesh, and included magnetic ones. PBEsol and RPBE repeated the main sites as single points on r²SCAN's structures, at 360 and 360 eV. The structures were scaled by 0.995 for PBEsol and 1.014 for RPBE, which brings the pure host to that functional's own volume. There is no spin–orbit coupling, and no vibration or temperature. Neighbours are listed out to 3.28 Å, or to 1.22 times the nearest one's distance if that is more.", "known_errors": "These segregation energies haven't been checked against measurements. Wider or longer cells, or denser k-meshes, moved the energies of ten substitutional solutes in nonmagnetic elemental metals by 0.005 eV (5%) on average, and at most by 0.02. Larger cells weren't tried in compounds. A search with three times the starts and no symmetry changed one of 13 cases drawn at random, none of them an interstitial, by over 0.01 eV. That was Ni in TiN, by 0.06, which can leave its site in several directions. A metal's expansion is an estimate, corrected by the finer mesh's stress and a guessed stiffness, and can differ by 0.05 Å from its relaxed structure's.", "segregation_energy_on_the_site_nearest_the_fault's_middle_eV": {"r2SCAN": 0.008, "PBEsol": -0.013, "RPBE": 0.01}, "agreement": "A method is within 0.01 of zero, so the sign is unsure. They span 0.023, or 223% of their mean size.", "lowest_site_near_the_fault": {"height_ang": -3.32, "segregation_energy_eV": {"r2SCAN": -0.152, "PBEsol": -0.146, "RPBE": -0.134}}, "sites": [{"height_ang": -1.14, "segregation_energy_eV": {"r2SCAN": 0.008, "PBEsol": -0.013, "RPBE": 0.01}, "r2SCAN": {"without_the_guest": {"neighbours_ang": "2 Rh at 2.649, 3 Rh at 2.680, 6 Rh at 2.688, 1 Rh at 3.193", "bader_charge_e": -0.01}, "neighbours_ang": "2 Rh at 2.630, 2 Rh at 2.676, 2 Rh at 2.689, 2 Rh at 2.699, 2 Rh at 2.715, 1 Rh at 2.721, 1 Rh at 3.126", "move_off_the_site_ang": 0.06, "bader_charge_e": 1.61, "segregation_on_the_coarser_mesh_eV": -0.009}}, {"height_ang": -3.32, "segregation_energy_eV": {"r2SCAN": -0.152, "PBEsol": -0.146, "RPBE": -0.134}, "r2SCAN": {"without_the_guest": {"neighbours_ang": "3 Rh at 2.680, 9 Rh at 2.687", "bader_charge_e": 0.01}, "neighbours_ang": "2 Rh at 2.663, 2 Rh at 2.672, 1 Rh at 2.676, 4 Rh at 2.685, 2 Rh at 2.713, 1 Rh at 2.727", "move_off_the_site_ang": 0.04, "bader_charge_e": 1.62, "segregation_on_the_coarser_mesh_eV": -0.165}}, {"height_ang": -5.52, "segregation_energy_eV": {"r2SCAN": 0.019}, "r2SCAN": {"without_the_guest": {"neighbours_ang": "12 Rh at 2.687", "bader_charge_e": 0.0}, "neighbours_ang": "4 Rh at 2.680, 3 Rh at 2.685, 5 Rh at 2.690", "move_off_the_site_ang": 0.0, "bader_charge_e": 1.62, "segregation_on_the_coarser_mesh_eV": 0.017}}, {"height_ang": -7.71, "segregation_energy_eV": {"r2SCAN": 0.02}, "r2SCAN": {"without_the_guest": {"neighbours_ang": "12 Rh at 2.688", "bader_charge_e": 0.0}, "neighbours_ang": "6 Rh at 2.681, 5 Rh at 2.691, 1 Rh at 2.694", "move_off_the_site_ang": 0.0, "bader_charge_e": 1.62, "segregation_on_the_coarser_mesh_eV": 0.021}}, {"height_ang": -9.91, "role": "the reference", "stands_at_eV": 0.0, "r2SCAN": {"without_the_guest": {"neighbours_ang": "12 Rh at 2.688", "bader_charge_e": 0.0}, "neighbours_ang": "6 Rh at 2.681, 6 Rh at 2.691", "move_off_the_site_ang": 0.0, "bader_charge_e": 1.62}}], "change_in_the_fault's_energy_for_each_percent_of_those_sites_mJ_per_m2": {"about": "It's an estimate for dilute guests spread at random, with no segregation. One part sums the energies on the 6 atomic planes of Rh nearest the fault, and is uncertain by about 3.1, from the reference alone. The other is from the fault's own stress, as each per cent changes the lattice by +0.084%, taken as alike along all axes.", "r2SCAN": -6.6, "its_parts": {"from_the_sites": -6.4, "from_the_lattice": -0.3}}, "relaxation_volume_at_the_reference_from_the_cell's_pressure_r2SCAN_ang3": 3.5, "clean_fault_r2SCAN": {"energy_mJ_per_m2": 496, "expansion_along_the_normal_ang": 0.06, "volume_for_each_site_ang3": 13.77}, "perfect_crystal_r2SCAN": {"space_group": "Fm-3m (225)", "unstrained_cell_to_which_the_indices_refer": {"a_ang": 3.801, "b_ang": 3.801, "c_ang": 3.801, "alpha": 90.0, "beta": 90.0, "gamma": 90.0}, "bulk_modulus_at_fixed_shape_and_sites_GPa": 281}, "structures_r2SCAN": {"about": "The atoms are those nearest the guest, in Å from it, with z along the fault's normal.", "cell_ang": [[8.063, -4.655, 0.0], [0.0, 9.311, 0.0], [-0.591, 1.21, 22.007]], "at_a_height_of_-1.14_ang": ["Ta 0.000 0.000 0.000", "Rh -0.584 1.249 2.239", "Rh 0.789 -1.129 2.241", "Rh -1.324 -2.325 -0.080", "Rh -2.674 0.018 -0.081", "Rh 1.350 -2.325 -0.058", "Rh -1.339 2.332 -0.062", "Rh 2.697 0.012 -0.070", "Rh 1.358 2.331 -0.070", "Rh 1.345 -0.766 -2.229", "Rh 0.008 1.550 -2.230", "Rh -1.328 -0.766 -2.248", "Rh -1.921 -1.108 2.203", "Rh 2.096 1.211 2.224", "Rh 0.013 -3.098 -2.250", "Rh -2.678 1.562 -2.250", "Rh 2.699 1.559 -2.246", "Rh -0.582 -3.441 2.219", "Rh -3.272 1.217 2.219", "Rh 3.449 -1.107 2.219", "Rh 0.766 3.541 2.219", "Rh -0.580 -0.334 4.402", "Rh 2.102 -3.442 2.223", "Rh -1.930 3.543 2.222", "Rh -4.014 -2.317 -0.061", "Rh 0.010 -4.651 -0.064", "Rh -4.024 2.335 -0.063", "Rh -2.680 -3.095 -2.252", "Rh 2.701 -3.096 -2.247", "Rh -1.330 3.888 -2.248"], "at_the_reference": ["Ta 0.000 0.000 0.000", "Rh -1.341 -2.321 0.000", "Rh 1.340 2.322 0.000", "Rh 1.341 -2.321 0.001", "Rh 2.682 0.001 0.001", "Rh -2.682 0.001 -0.001", "Rh -1.341 2.322 -0.001", "Rh 1.343 -0.774 -2.199", "Rh -1.343 -0.775 -2.199", "Rh 0.000 -1.551 2.199", "Rh -1.343 0.776 2.199", "Rh 0.000 1.552 -2.199", "Rh 1.344 0.777 2.201", "Rh 2.689 1.552 -2.195", "Rh -2.688 -1.551 2.196", "Rh 0.000 -3.103 -2.196", "Rh 2.688 -1.552 2.197", "Rh -2.688 1.552 -2.196", "Rh 0.000 3.105 2.196", "Rh -4.032 -2.327 0.000", "Rh 0.000 -4.655 0.000", "Rh 4.032 -2.327 0.000", "Rh 4.033 -0.778 -2.197", "Rh -2.691 -3.102 -2.198", "Rh 2.691 -3.103 -2.197", "Rh 1.343 0.776 -4.394", "Rh 2.691 3.103 2.198", "Rh -1.342 3.883 -2.198", "Rh 0.000 -1.550 -4.394", "Rh 1.342 -3.882 2.198"]}, "run_times": ["r²SCAN relaxation of the perfect crystal, in the DFT code (1 atoms): 13 s on 8 vCPUs (AMD EPYC).", "r²SCAN single points of the perfect crystal, in the DFT code (10 atoms): 175 s on 8 vCPUs (AMD EPYC).", "r²SCAN relaxations and single points along a slip, in the DFT code, 2 runs (10 atoms): 179 to 1,861 s each on 16 vCPUs (AMD EPYC).", "a search of a guest's sites and forms on the learned potential PET-MAD (120 atoms): 45 s on 16 vCPUs (Intel Xeon).", "r²SCAN runs of the wide cell without a guest, in the DFT code, 2 runs (120 atoms): 224 to 1,125 s each on 16 vCPUs (AMD EPYC).", "r²SCAN relaxation and single point of a guest at one site, in the DFT code, 5 runs (120 atoms): 1,972 to 4,646 s each on 16 vCPUs (AMD EPYC, Intel Xeon).", "PBEsol search for the perfect crystal's volume, in the DFT code (1 atoms): 7 s on 8 vCPUs (AMD EPYC).", "PBEsol single points on r²SCAN's structures, in the DFT code, 3 runs (120 atoms): 798 to 2,466 s each on 16 vCPUs (AMD EPYC, Intel Xeon).", "RPBE search for the perfect crystal's volume, in the DFT code (1 atoms): 8 s on 8 vCPUs (AMD EPYC).", "RPBE single points on r²SCAN's structures, in the DFT code, 3 runs (120 atoms): 1,868 to 2,625 s each on 16 vCPUs (Intel Xeon)."]}